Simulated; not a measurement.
{"series": "Adsorption of chlorinating gases on bare AlN(10-10)", "what_changes": "the gas", "about": "These values are gathered from the members' own records, and the series may have further members that aren't given here. A pair of members is compared in the methods that have both. The methods disagree on it if two put it in opposite orders, each by more than any stated margin, and it's otherwise too close to tell if one is within that margin. Signs are counted likewise. A percentage is null where the mean size is within the margin. Agreement between methods doesn't show that they're right.", "quantities": [{"quantity": "adsorption energy, in eV", "methods_and_checks": ["Plane-wave PAW DFT, with one adsorbate in a periodic slab's cell. A learned potential proposed the poses, r²SCAN+rVV10 relaxed the best, and the other functionals took its lowest structure, which they relaxed again on metals and left as it was elsewhere, so another form may be lower in them. Each value is for the lowest structure found in which the adsorbate stays whole, counted from the clean slab and the free adsorbate, and is negative for binding. A member that reacted in every start, or in effect in its lowest structure, is missing. Reactions weren't searched for and no barrier was calculated, so a member with no remark on a lower product may be only metastable too. Members can also differ in their cell, as each one's coverage shows, and unlike surfaces in their slab's thickness and in how fully they're ended."], "members": [{"member": "Cl2", "note": "1.1 per nm²; Cl bonded to the surface's Al at 2.23 Å; the search also met a lower product of a reaction, at -3.77 eV in r²SCAN+rVV10; its class is unchecked against measurements", "r²SCAN+rVV10": -1.28, "rev-vdW-DF2": -1.22, "RPBE-D3": -1.17, "HSE06-D3": -1.12, "ωB97M-V": -0.62}, {"member": "BCl3", "note": "1.1 per nm²; Cl partly bonded to the surface's Al at 2.67 Å; the search also met a lower product of a reaction, at -3.95 eV in r²SCAN+rVV10; its class is unchecked against measurements", "r²SCAN+rVV10": -0.75, "rev-vdW-DF2": -0.63, "RPBE-D3": -0.59, "HSE06-D3": -0.9, "ωB97M-V": -0.84}], "agreement": {"margin": 0.05, "all methods": {"on_each_member's_sign": {"agree": 2, "disagree": 0}, "on_each_pair's_order": {"agree": 0, "disagree": 1}}, "rev-vdW-DF2 against r²SCAN+rVV10": {"on_each_member's_sign": {"agree": 2, "disagree": 0}, "on_each_pair's_order": {"agree": 1, "disagree": 0}, "mean_difference": 0.09, "mean_absolute_difference_as_percent_of_the_mean_size": 8.9, "mean_absolute_difference_in_changes_between_members_as_percent_of_their_mean_size": 11.3}, "RPBE-D3 against r²SCAN+rVV10": {"on_each_member's_sign": {"agree": 2, "disagree": 0}, "on_each_pair's_order": {"agree": 1, "disagree": 0}, "mean_difference": 0.135, "mean_absolute_difference_as_percent_of_the_mean_size": 13.3, "mean_absolute_difference_in_changes_between_members_as_percent_of_their_mean_size": 9.4}, "HSE06-D3 against r²SCAN+rVV10": {"on_each_member's_sign": {"agree": 2, "disagree": 0}, "on_each_pair's_order": {"agree": 1, "disagree": 0}, "mean_difference": 0.005, "mean_absolute_difference_as_percent_of_the_mean_size": 15.3, "mean_absolute_difference_in_changes_between_members_as_percent_of_their_mean_size": 58.5}, "ωB97M-V against r²SCAN+rVV10": {"on_each_member's_sign": {"agree": 2, "disagree": 0}, "on_each_pair's_order": {"agree": 0, "disagree": 1}, "mean_difference": 0.285, "mean_absolute_difference_as_percent_of_the_mean_size": 36.9, "mean_absolute_difference_in_changes_between_members_as_percent_of_their_mean_size": 141.5}}}]}